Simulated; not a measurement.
{"subject": "Diffusion of Sb in place of Si, with one Si vacancy, along the coincidence interface of tetragonal MoSi2(110) with Ti-terminated TiN(111)", "series": ["Vacancies, alone or with a guest, diffusing along the coincidence interface of tetragonal MoSi2(110) with Ti-terminated TiN(111), in which the moving element changes", "Diffusion of Sb in place of Si, with one Si vacancy, along interfaces of MoSi2 (C11b), in which the liner or cap changes"], "method": "Plane-wave PAW r²SCAN, at a cutoff of 510 eV, with no spin–orbit coupling, zero-point energy, tunnelling or entropy. The periodic cell has 135 sites and one defect, 9.0 Å from its images. Its size is fixed, as are the atoms at its second interface, 13.6 Å away through the MoSi2 and 9.6 Å on the other side. The perfect crystal's cell has 81 sites, and meshes that are about as dense. The perfect crystal's lowest form was also relaxed in r²SCAN in a cell of 432 sites. That changes its lowest energy by -0.36 eV in r²SCAN, -0.29 eV in PBEsol and -0.30 eV in RPBE, and the segregation energies count from there. The perfect crystal's barriers are still the smaller cell's. A learned potential proposed the defect's forms and the hops between them, some of several atoms at once, from 4.5 Å into the MoSi2, where heights are negative, to 1.0 Å beyond the interface. The guest wasn't tried on the sites of the TiN or inside that, where it may lie lower. An optimiser of ours then relaxed on r²SCAN's forces the forms that might be lowest, and the forms and saddles of the lowest routes, aiming at 0.03 eV/Å, on 6 k-points and with a Gaussian smearing of 0.25 eV. Those runs had no spin. It passed by those of the host's hops that the potential, corrected by the case's DFT results, put about 0.3 eV or more under their route's top. For some lesser hop it found only a path that stays under the route's top, and no saddle. Hops in which atoms pass from site to site in a ring round the cell, or that take an antisite about half its width from the rest of the defect, were left out. Each relaxed hop was traced from end to end, in steps that move no atom by more than about 1 Å, so a short one may have no points but its ends and its top. No frequencies were calculated. Each energy is a single point on 35 k-points, with a search for lower electronic states, extrapolated from a smearing of 0.15 eV. There the program solves a few k-points and interpolates to the rest, and the search's trials take a coarser mesh. The other methods are such single points on r²SCAN's deciding structures, on 35 k-points, scaled to their own volume of MoSi2: PBEsol (480 eV, lengths × 0.9978) and RPBE (480 eV, lengths × 1.0101). Lengths, charges and moments are r²SCAN's. A route is a chain of hops that carries Sb on without end, at least partly along the named direction, and its migration barrier is its highest point over that defect's lowest form. A guest and its vacancy or extra atom travel together, within about half the cell's width, so routes on which they part are left out. Of the host's atoms only Si was sent from site to site, so forms and routes with antisites weren't sought, though any that turned up count. They could raise or lower the barrier. Each migration barrier counts from the lowest state in its own cell, so where the interface binds the mover it can have a higher one than the crystal and still carry more.", "known_errors": "In random cases without a gap, a second search, twice as hard and on another potential, changed the easiest direction's value by 0.03 eV on average (2% of the mean value), and by over 0.1 eV in 4 of 32, and the other direction's by 0.02 eV on average (1% of the mean value), and by over 0.1 eV in 3 of 32. In tests, mostly of metals' grain boundaries, a new search in a cell of about twice the area changed the easiest direction's value by 0.15 eV on average (8% of the mean value), and by over 0.1 eV in 7 of 12, and the other direction's by 0.13 eV on average (6% of the mean value), and by over 0.1 eV in 3 of 11. One ordered boundary or interface at 0 K isn't a real one, which is more disordered and has many routes. In MoSi2 and WSi2 a defect's energy can converge slowly with the cell's size. So a weak binding's sign may differ at a lower coverage. ", "lab_check": "This sort missed its lab check, of activation energies along wires' interfaces. Differences between liners or caps were off by 0.39 eV, or 128% of their measured size. Real liners and caps are often amorphous, and ours are crystals.", "clean_interface": {"method": "r²SCAN", "surface_cells_of_wire_and_partner": [4, 9], "angle_between_their_shortest_lattice_vectors_deg": 0.1, "wire_strain_percent": 0, "partner_principal_strains_percent": [0.9, 0.6], "wire_thickness_A": 13.6, "partner_thickness_A": 9.6, "wire_atoms_in_a_full_layer": 12, "wire_atoms_added_at_the_interface": 0, "wires_outer_layers": [{"atoms": 12, "spacing_from_the_partners_first_layer_A": 2.34}], "pairs_across_the_interface": {"Mo-N": {"shortest_A": 3.6}, "Mo-Ti": {"shortest_A": 2.52, "within_3.77_A": {"pairs_per_nm2": 24.0, "mean_A": 3.26}}, "Si-N": {"shortest_A": 3.49}, "Si-Ti": {"shortest_A": 2.47, "within_3.25_A": {"pairs_per_nm2": 19.8, "mean_A": 2.66}}}, "work_of_separation_J_m2": 4.33, "work_of_parting_one_layer_within_the_wire_J_m2": 3.93, "found_by": "learned potentials' searches over translations and the number of the wire's formula units, with the lowest forms relaxed in r²SCAN. The orientation and termination were chosen, and the interface was kept sharp."}, "in_the_perfect_crystal": [{"defect": "Sb in place of Si, with one Si vacancy", "searched": {"PET-MAD": {"starts": 42, "forms": 11, "paths": 18}, "r²SCAN": {"forms": 3, "paths": 2}}, "forms": [{"form": "A", "Sb": {"neighbours_A": {"Mo": [2.64, 2.64, 2.64, 2.64, 2.77], "Si": [2.78, 2.78, 2.78, 2.78, 3.22, 3.22, 3.22, 3.22]}, "next_atom_beyond_those_A": 3.99, "Voronoi_volume_A3": 16.2, "from_the_nearest_Si_site_A": 0.15, "Bader_charge_e": -0.09}, "emptiest_Si_site_before_it_was_emptied": {"neighbours_A": {"Si": [2.58, 2.63, 2.63, 2.63, 2.63, 3.2, 3.2, 3.2, 3.2], "Mo": [2.6, 2.6, 2.6, 2.6, 2.62]}, "next_atom_beyond_those_A": 4.11, "Voronoi_volume_A3": 13.4}, "nearest_atom_to_that_site_now_A": 2.42, "Sb_to_that_A": 2.42, "over_the_lowest_form_eV": {"r²SCAN": 0.0}}, {"form": "B", "Sb": {"neighbours_A": {"Mo": [2.6, 2.62, 2.72, 2.72, 2.86], "Si": [2.67, 2.67, 2.76, 2.82, 3.02, 3.02, 3.36, 3.36]}, "next_atom_beyond_those_A": 4.0, "Voronoi_volume_A3": 16.2, "from_the_nearest_Si_site_A": 0.24, "Bader_charge_e": -0.0}, "emptiest_Si_site_before_it_was_emptied": {"neighbours_A": {"Si": [2.58, 2.63, 2.63, 2.63, 2.63, 3.2, 3.2, 3.2, 3.2], "Mo": [2.6, 2.6, 2.6, 2.6, 2.62]}, "next_atom_beyond_those_A": 4.11, "Voronoi_volume_A3": 13.4}, "nearest_atom_to_that_site_now_A": 2.38, "Sb_to_that_A": 2.38, "over_the_lowest_form_eV": {"r²SCAN": 0.11}}, {"form": "C", "Sb": {"neighbours_A": {"Mo": [2.65, 2.66, 2.66, 2.7, 2.7], "Si": [2.68, 2.68, 2.7, 2.74, 2.74, 3.22, 3.22, 3.33]}, "next_atom_beyond_those_A": 4.02, "Voronoi_volume_A3": 14.7, "from_the_nearest_Si_site_A": 0.07, "Bader_charge_e": -0.09}, "emptiest_Si_site_before_it_was_emptied": {"neighbours_A": {"Si": [2.58, 2.63, 2.63, 2.63, 2.63, 3.2, 3.2, 3.2, 3.2], "Mo": [2.6, 2.6, 2.6, 2.6, 2.62]}, "next_atom_beyond_those_A": 4.11, "Voronoi_volume_A3": 13.4}, "nearest_atom_to_that_site_now_A": 2.47, "Sb_to_that_A": 3.14, "over_the_lowest_form_eV": {"r²SCAN": 0.6}}], "main_hops": [{"hop": 1, "between_forms": ["B", "B"], "atoms_that_move_A": [["Sb", 2.14]], "Sb_at_the_top": {"neighbours_A": {"Mo": [2.47, 2.47], "Si": [2.72, 2.72, 2.72, 2.72]}, "next_atom_beyond_those_A": 3.22, "Voronoi_volume_A3": 17.8, "Bader_charge_e": 0.09}, "top_over_its_two_ends_eV": {"r²SCAN": [0.73, 0.73]}, "top_over_the_lowest_form_eV": {"r²SCAN": 0.84}}, {"hop": 2, "between_forms": ["B", "C"], "atoms_that_move_A": [["Si", 2.46]], "Si_at_the_top": {"neighbours_A": {"Si": [2.35, 2.46], "Mo": [2.38, 2.46, 2.67], "Sb": [2.8]}, "next_atom_beyond_those_A": 3.03, "Voronoi_volume_A3": 16.4, "Bader_charge_e": -0.01}, "top_over_its_two_ends_eV": {"r²SCAN": [0.85, 0.37]}, "top_over_the_lowest_form_eV": {"r²SCAN": 0.97}}], "lowest_route_in_any_direction": {"hops_in_a_repeat": 10, "repeat_A": 4.53, "highest_hop": 2, "migration_barrier_eV": {"r²SCAN": 0.97, "PBEsol": 0.97, "RPBE": 0.89}}}], "at_the_interface": [{"defect": "Sb in place of Si, with one Si vacancy", "searched": {"PET-MAD": {"starts": 178, "forms": 131, "paths": 202}, "r²SCAN": {"forms": 27, "paths": 15, "further_tops_looked_at": 9}}, "forms": [{"form": "A", "Sb": {"height_A": -1.02, "neighbours_A": {"Mo": [2.61, 2.61, 2.68, 2.94], "Ti": [2.72, 2.72, 3.06], "Si": [2.86, 2.87, 2.91]}, "next_atom_beyond_those_A": 3.32, "Voronoi_volume_A3": 16.8, "from_the_nearest_Si_site_A": 0.25, "Bader_charge_e": -0.65}, "emptiest_Si_site_before_it_was_emptied": {"height_A": -1.41, "neighbours_A": {"Mo": [2.44, 2.6, 2.64, 2.64], "Si": [2.45, 2.56, 2.56, 2.57, 3.03, 3.03], "Ti": [2.47]}, "next_atom_beyond_those_A": 3.97, "Voronoi_volume_A3": 12.9}, "nearest_atom_to_that_site_now_A": 2.29, "Sb_to_that_A": 2.33, "over_the_lowest_form_eV": {"r²SCAN": 0.0}}, {"form": "B", "Sb": {"height_A": -1.04, "neighbours_A": {"Mo": [2.58, 2.61, 2.81, 2.96], "Si": [2.73, 2.82, 2.88, 3.06], "Ti": [2.73, 2.74, 3.05]}, "next_atom_beyond_those_A": 3.48, "Voronoi_volume_A3": 16.7, "from_the_nearest_Si_site_A": 0.29, "Bader_charge_e": -0.57}, "emptiest_Si_site_before_it_was_emptied": {"height_A": -1.41, "neighbours_A": {"Mo": [2.44, 2.6, 2.64, 2.64], "Si": [2.45, 2.56, 2.56, 2.57, 3.03, 3.03], "Ti": [2.47]}, "next_atom_beyond_those_A": 3.97, "Voronoi_volume_A3": 12.9}, "nearest_atom_to_that_site_now_A": 2.28, "Sb_to_that_A": 2.28, "over_the_lowest_form_eV": {"r²SCAN": 0.08}}, {"form": "C", "Sb": {"height_A": -1.06, "neighbours_A": {"Mo": [2.59, 2.62, 2.77, 2.9], "Si": [2.72, 2.8, 2.86, 3.08], "Ti": [2.75, 2.75, 3.13]}, "next_atom_beyond_those_A": 3.38, "Voronoi_volume_A3": 16.7, "from_the_nearest_Si_site_A": 0.25, "Bader_charge_e": -0.53}, "emptiest_Si_site_before_it_was_emptied": {"height_A": -1.39, "neighbours_A": {"Mo": [2.46, 2.58, 2.62, 2.62], "Si": [2.46, 2.59, 2.59, 2.6, 3.04, 3.04], "Ti": [2.47]}, "next_atom_beyond_those_A": 3.96, "Voronoi_volume_A3": 13.1}, "nearest_atom_to_that_site_now_A": 2.35, "Sb_to_that_A": 2.35, "over_the_lowest_form_eV": {"r²SCAN": 0.21}}, {"form": "D", "Sb": {"height_A": -1.01, "neighbours_A": {"Mo": [2.66, 2.7, 2.71, 2.73], "Ti": [2.73, 2.74, 3.34], "Si": [2.84, 2.85, 2.9, 2.95, 3.17]}, "next_atom_beyond_those_A": 3.44, "Voronoi_volume_A3": 16.2, "from_the_nearest_Si_site_A": 0.26, "Bader_charge_e": -0.51}, "emptiest_Si_site_before_it_was_emptied": {"height_A": -1.41, "neighbours_A": {"Mo": [2.44, 2.6, 2.64, 2.64], "Si": [2.45, 2.56, 2.56, 2.57, 3.03, 3.03], "Ti": [2.47]}, "next_atom_beyond_those_A": 3.97, "Voronoi_volume_A3": 12.9}, "nearest_atom_to_that_site_now_A": 2.0, "Sb_to_that_A": 4.52, "over_the_lowest_form_eV": {"r²SCAN": 0.29}}, {"form": "E", "Sb": {"height_A": -1.03, "neighbours_A": {"Mo": [2.62, 2.67, 2.81, 2.82], "Ti": [2.69, 2.77], "Si": [2.72, 2.81, 2.84]}, "next_atom_beyond_those_A": 3.15, "Voronoi_volume_A3": 17.3, "from_the_nearest_Si_site_A": 0.25, "Bader_charge_e": -0.49}, "emptiest_Si_site_before_it_was_emptied": {"height_A": -1.08, "neighbours_A": {"Mo": [2.57, 2.62, 2.64, 2.66], "Si": [2.59, 2.6, 2.68, 2.69], "Ti": [2.7, 2.71]}, "next_atom_beyond_those_A": 3.24, "Voronoi_volume_A3": 14.2}, "nearest_atom_to_that_site_now_A": 2.26, "Sb_to_that_A": 2.48, "over_the_lowest_form_eV": {"r²SCAN": 0.91}}, {"form": "F", "Sb": {"height_A": -1.05, "neighbours_A": {"Mo": [2.66, 2.66, 2.7, 2.72], "Si": [2.7, 2.73, 2.75, 2.8], "Ti": [2.73, 2.75]}, "next_atom_beyond_those_A": 3.28, "Voronoi_volume_A3": 15.3, "from_the_nearest_Si_site_A": 0.05, "Bader_charge_e": -0.47}, "emptiest_Si_site_before_it_was_emptied": {"height_A": -3.37, "neighbours_A": {"Mo": [2.58, 2.6, 2.6, 2.6, 2.65], "Si": [2.58, 2.62, 2.62, 2.64, 2.68, 3.24, 3.24, 3.29, 3.29]}, "next_atom_beyond_those_A": 4.08, "Voronoi_volume_A3": 13.5}, "nearest_atom_to_that_site_now_A": 2.44, "Sb_to_that_A": 4.15, "over_the_lowest_form_eV": {"r²SCAN": 2.08}}], "main_hops": [{"hop": 1, "between_forms": ["E", "D"], "atoms_that_move_A": [["Sb", 2.34], ["Si", 2.07]], "Sb_at_the_top": {"height_A": -0.99, "neighbours_A": {"Mo": [2.5, 2.54], "Ti": [2.63, 2.98], "Si": [2.75, 2.86]}, "next_atom_beyond_those_A": 3.32, "Voronoi_volume_A3": 19.1, "Bader_charge_e": -0.4}, "top_over_its_two_ends_eV": {"r²SCAN": [0.93, 1.55]}, "top_over_the_lowest_form_eV": {"r²SCAN": 1.84}}, {"hop": 2, "between_forms": ["one that isn't listed", "one that isn't listed"], "atoms_that_move_A": [["Si", 2.51]], "Si_at_the_top": {"height_A": -3.74, "neighbours_A": {"Mo": [2.36, 2.41], "Si": [2.4, 2.44, 2.49]}, "next_atom_beyond_those_A": 2.88, "Voronoi_volume_A3": 15.9, "Bader_charge_e": 0.06}, "top_over_the_lowest_form_eV": {"r²SCAN": 2.51}}, {"hop": 3, "between_forms": ["C", "F"], "atoms_that_move_A": [["Si", 2.42], ["Si", 2.39]], "Si_at_the_top": {"height_A": -2.21, "neighbours_A": {"Mo": [2.37, 2.37], "Si": [2.62, 2.63, 2.65, 2.66]}, "next_atom_beyond_those_A": 3.1, "Voronoi_volume_A3": 16.8, "Bader_charge_e": 0.09}, "top_over_its_two_ends_eV": {"r²SCAN": [2.35, 0.48]}, "top_over_the_lowest_form_eV": {"r²SCAN": 2.56}}, {"hop": 4, "between_forms": ["one that isn't listed", "F"], "atoms_that_move_A": [["Si", 2.39]], "Si_at_the_top": {"height_A": -3.1, "neighbours_A": {"Mo": [2.37, 2.38], "Si": [2.46, 2.48]}, "next_atom_beyond_those_A": 2.78, "Voronoi_volume_A3": 16.4, "Bader_charge_e": 0.05}, "top_over_the_lowest_form_eV": {"r²SCAN": 2.58}}], "lowest_route_along_[-111]": {"hops_in_a_repeat": 18, "repeat_A": {"[-111]": 4.54, "the normal to [-111]": 7.84}, "highest_hop": 4, "migration_barrier_eV": {"r²SCAN": 2.58, "PBEsol": 2.55, "RPBE": 2.37}}, "lowest_route_along_the_normal_to_[-111]": {"hops_in_a_repeat": 18, "repeat_A": {"[-111]": 4.54, "the normal to [-111]": 7.84}, "highest_hop": 4, "migration_barrier_eV": {"r²SCAN": 2.58, "PBEsol": 2.55, "RPBE": 2.37}}}], "result": {"in the perfect crystal": {"migration_barrier_eV": {"r²SCAN": 0.97, "PBEsol": 0.97, "RPBE": 0.89}}, "along [-111]": {"migration_barrier_eV": {"r²SCAN": 2.58, "PBEsol": 2.55, "RPBE": 2.37}}, "along the normal to [-111]": {"migration_barrier_eV": {"r²SCAN": 2.58, "PBEsol": 2.55, "RPBE": 2.37}}, "segregation_energy_eV_negative_if_bound": {"r²SCAN": -1.31, "PBEsol": -1.3, "RPBE": -1.2}, "easiest_top_over_the_lowest_state_in_the_perfect_crystal_eV": {"r²SCAN": 1.27, "PBEsol": 1.25, "RPBE": 1.18}, "easiest_direction_less_the_perfect_crystal_eV": {"r²SCAN": 1.61, "PBEsol": 1.57, "RPBE": 1.49}, "agreement": "The methods agree on the sign. In r²SCAN, PBEsol and RPBE the migration barrier is higher along the interface. They span 0.12 eV, or 7% of the largest.", "with_the_segregation_energy_counted": {"about": "That difference plus the segregation energy is the change in the activation energy of the flux that this defect carries, while it's dilute and in equilibrium with the perfect crystal. A strongly bound one soon fills its sites, and then gains less. Another defect may carry more.", "easiest_direction_less_the_perfect_crystal_eV": {"r²SCAN": 0.3, "PBEsol": 0.27, "RPBE": 0.29}, "agreement": "The methods agree on the sign. In r²SCAN, PBEsol and RPBE that flux has a higher activation energy along the interface. They span 0.03 eV, or 10% of the largest."}, "log10_rates": {"about": "The common logarithm of (kT/h) exp(−E/kT), per second, with that migration barrier as E. The prefactor is assumed, and entropies and correlation are left out, so it may be off by a few powers of ten. It's for a defect that is already there.", "at_100_C": {"easiest direction": {"r²SCAN": -22.0, "PBEsol": -21.5, "RPBE": -19.1, "spread": 2.9}, "perfect crystal": {"r²SCAN": -0.2, "PBEsol": -0.2, "RPBE": 0.9, "spread": 1.1}}, "at_400_C": {"easiest direction": {"r²SCAN": -6.2, "PBEsol": -5.9, "RPBE": -4.6, "spread": 1.6}, "perfect crystal": {"r²SCAN": 5.9, "PBEsol": 5.9, "RPBE": 6.5, "spread": 0.6}}}}, "structures": {"of": "Sb in place of Si, with one Si vacancy, at the interface, relaxed in r²SCAN", "cell_A": [[9.0347, 0.0, 0.0], [4.4959, 7.8367, 0.0], [1.122, 0.6498, 23.1592]], "interface_at_z_A": 11.58, "symbols": "Mo Mo Mo Mo N N N N N N N N N Ti Ti Ti Ti Ti Ti Ti Ti Ti Si Si Si Si Si Si Si Si Mo Mo Mo Mo Mo Mo Mo Mo Mo Mo Mo Mo Mo Mo Mo Mo Mo Mo Mo Mo Ti Ti Ti Ti Ti Ti Ti Ti Ti N N N N N N N N N Ti Ti Ti Ti Ti Ti Ti Ti Ti N N N N N N N N N Ti Ti Ti Ti Ti Ti Ti Ti Ti Si Si Si Si Si Si Si Si Si Si Si Si Si Si Si Si Si Si Si Si Si Si Si Si Si Si Si Si Si Si Si Si Si Si Si Si Si Si Sb", "lowest_form_A": [[6.08, 7.78, 22.3], [10.6, 7.78, 22.23], [3.84, 3.87, 22.32], [8.34, 3.87, 22.3], [10.6, 6.02, 18.74], [7.62, 0.83, 18.73], [9.1, 3.43, 18.81], [4.58, 6.04, 18.8], [1.58, 0.82, 18.81], [3.08, 3.43, 18.8], [7.6, 6.05, 18.8], [4.58, 0.82, 18.74], [6.09, 3.43, 18.8], [9.11, 5.2, 19.95], [10.59, 7.78, 19.71], [7.58, 2.53, 19.94], [12.1, 5.19, 19.9], [13.57, 7.78, 19.94], [10.6, 2.55, 20.03], [6.1, 5.18, 20.01], [7.62, 7.78, 19.95], [4.6, 2.54, 19.9], [3.79, 1.31, 22.15], [10.63, 2.57, 22.5], [8.43, 1.29, 22.16], [6.06, 2.59, 22.18], [6.07, 5.16, 22.48], [12.87, 6.44, 22.18], [10.64, 5.1, 22.15], [8.3, 6.46, 22.19], [6.11, 5.18, 1.38], [10.61, 5.18, 1.34], [3.85, 1.25, 1.34], [8.34, 1.25, 1.38], [7.23, 3.21, 3.62], [2.71, 3.21, 3.63], [9.47, 7.13, 3.6], [4.96, 7.13, 3.62], [8.37, 1.26, 5.89], [3.85, 1.25, 5.87], [10.6, 5.18, 5.87], [6.1, 5.18, 5.88], [4.97, 7.12, 8.18], [9.45, 7.12, 8.1], [2.73, 3.23, 8.05], [7.22, 3.22, 8.18], [6.09, 5.17, 10.44], [10.55, 5.32, 10.38], [3.94, 1.13, 10.38], [8.29, 1.21, 10.38], [4.62, 2.55, 12.77], [6.09, 5.17, 12.96], [7.56, 7.76, 12.7], [7.6, 2.58, 12.76], [9.06, 5.17, 12.7], [10.58, 7.78, 12.67], [10.6, 2.55, 12.58], [12.12, 5.2, 12.77], [13.62, 7.78, 12.76], [6.11, 1.68, 13.88], [7.6, 4.3, 13.94], [9.08, 6.9, 13.85], [9.12, 1.7, 13.86], [10.6, 4.29, 13.85], [12.11, 6.92, 13.88], [3.07, 1.68, 13.85], [4.57, 4.29, 13.94], [6.08, 6.92, 13.94], [4.6, 0.81, 15.04], [6.09, 3.4, 15.14], [7.62, 6.06, 15.13], [7.6, 0.81, 15.05], [9.11, 3.43, 15.08], [10.6, 6.05, 15.04], [1.58, 0.82, 15.08], [3.07, 3.43, 15.07], [4.55, 6.05, 15.14], [10.59, 7.78, 16.3], [7.62, 2.56, 16.34], [9.1, 5.16, 16.33], [13.62, 7.8, 16.34], [10.61, 2.56, 16.33], [12.1, 5.15, 16.33], [7.57, 7.8, 16.33], [4.57, 2.56, 16.33], [6.09, 5.17, 16.37], [9.07, 6.9, 17.54], [6.1, 1.7, 17.54], [7.59, 4.3, 17.63], [12.12, 6.91, 17.54], [9.1, 1.68, 17.59], [10.61, 4.3, 17.57], [6.08, 6.91, 17.63], [3.09, 1.69, 17.57], [4.59, 4.3, 17.62], [8.36, 6.49, 1.3], [6.08, 7.78, 1.35], [3.83, 6.48, 1.36], [10.59, 7.78, 1.3], [6.1, 2.56, 1.36], [3.82, 3.86, 1.41], [1.6, 2.58, 1.42], [8.35, 3.87, 1.35], [9.49, 4.53, 3.63], [7.22, 5.82, 3.64], [4.98, 4.53, 3.65], [11.72, 5.82, 3.62], [7.24, 0.6, 3.64], [4.96, 1.9, 3.62], [2.73, 0.6, 3.63], [9.47, 1.9, 3.64], [10.62, 2.56, 5.89], [8.35, 3.86, 5.92], [6.12, 2.57, 5.9], [3.83, 3.86, 5.91], [12.88, 6.49, 5.9], [10.58, 7.78, 5.88], [8.35, 6.48, 5.88], [6.08, 7.78, 5.92], [2.71, 0.62, 8.2], [9.52, 1.92, 8.25], [7.27, 0.62, 8.1], [4.97, 1.89, 8.16], [4.98, 4.53, 8.17], [11.72, 5.83, 8.16], [9.5, 4.51, 8.2], [7.21, 5.82, 8.21], [8.31, 6.46, 10.45], [6.05, 8.06, 10.49], [12.88, 6.55, 10.49], [10.63, 7.8, 10.17], [6.17, 2.54, 10.49], [8.57, 3.7, 10.49], [12.58, 3.7, 10.56]], "top_of_the_easiest_route_A": [[6.08, 7.78, 22.3], [10.6, 7.78, 22.23], [3.84, 3.87, 22.32], [8.34, 3.87, 22.3], [10.6, 6.02, 18.74], [7.62, 0.83, 18.73], [9.1, 3.43, 18.81], [4.58, 6.04, 18.8], [1.58, 0.82, 18.81], [3.08, 3.43, 18.8], [7.6, 6.05, 18.8], [4.58, 0.82, 18.74], [6.09, 3.43, 18.8], [9.11, 5.2, 19.95], [10.59, 7.78, 19.71], [7.58, 2.53, 19.94], [12.1, 5.19, 19.9], [13.57, 7.78, 19.94], [10.6, 2.55, 20.03], [6.1, 5.18, 20.01], [7.62, 7.78, 19.95], [4.6, 2.54, 19.9], [3.79, 1.31, 22.15], [10.63, 2.57, 22.5], [8.43, 1.29, 22.16], [6.06, 2.59, 22.18], [6.07, 5.16, 22.48], [12.87, 6.44, 22.18], [10.64, 5.1, 22.15], [8.3, 6.46, 22.19], [6.11, 5.18, 1.37], [10.61, 5.18, 1.32], [3.85, 1.25, 1.32], [8.35, 1.24, 1.37], [7.24, 3.2, 3.6], [2.72, 3.2, 3.61], [9.48, 7.13, 3.59], [4.96, 7.13, 3.6], [8.38, 1.25, 5.84], [3.85, 1.25, 5.84], [10.64, 5.18, 5.81], [6.09, 5.15, 5.83], [4.93, 7.16, 8.14], [9.52, 7.19, 8.12], [2.81, 3.19, 8.12], [7.2, 3.11, 8.15], [6.25, 5.14, 10.44], [10.56, 5.14, 10.36], [3.87, 1.25, 10.38], [8.38, 1.28, 10.37], [4.6, 2.58, 12.74], [6.07, 5.18, 12.94], [7.57, 7.76, 12.73], [7.58, 2.58, 12.76], [9.06, 5.18, 12.72], [10.57, 7.78, 12.67], [10.61, 2.56, 12.62], [12.09, 5.13, 12.78], [13.63, 7.81, 12.81], [6.09, 1.69, 13.87], [7.59, 4.3, 13.94], [9.08, 6.91, 13.88], [9.1, 1.71, 13.89], [10.58, 4.3, 13.88], [12.1, 6.91, 13.88], [3.08, 1.69, 13.87], [4.57, 4.29, 13.94], [6.08, 6.93, 13.94], [4.6, 0.82, 15.04], [6.07, 3.41, 15.13], [7.6, 6.06, 15.13], [7.58, 0.82, 15.06], [9.1, 3.43, 15.09], [10.59, 6.06, 15.05], [1.58, 0.82, 15.1], [3.08, 3.43, 15.09], [4.55, 6.05, 15.14], [10.59, 7.78, 16.3], [7.61, 2.56, 16.34], [9.1, 5.16, 16.34], [13.62, 7.8, 16.34], [10.6, 2.56, 16.34], [12.1, 5.16, 16.34], [7.57, 7.8, 16.34], [4.57, 2.56, 16.34], [6.08, 5.17, 16.37], [9.07, 6.9, 17.54], [6.1, 1.7, 17.54], [7.59, 4.3, 17.63], [12.12, 6.91, 17.54], [9.1, 1.68, 17.59], [10.61, 4.3, 17.58], [6.08, 6.91, 17.64], [3.08, 1.69, 17.58], [4.59, 4.31, 17.62], [8.36, 6.48, 1.31], [6.09, 7.78, 1.35], [3.83, 6.48, 1.36], [10.6, 7.78, 1.3], [6.1, 2.56, 1.36], [3.82, 3.86, 1.42], [1.61, 2.57, 1.42], [8.36, 3.87, 1.35], [9.49, 4.52, 3.62], [7.23, 5.82, 3.64], [4.99, 4.53, 3.65], [11.73, 5.82, 3.63], [7.24, 0.6, 3.62], [4.97, 1.89, 3.61], [2.74, 0.6, 3.63], [9.49, 1.9, 3.64], [10.63, 2.6, 5.9], [8.36, 3.88, 5.97], [6.12, 2.56, 5.88], [3.85, 3.86, 5.89], [12.89, 6.47, 5.89], [10.6, 7.77, 5.85], [8.36, 6.45, 5.94], [6.11, 7.73, 5.92], [2.75, 0.52, 8.12], [9.48, 1.94, 8.06], [7.29, 0.56, 8.08], [4.96, 1.93, 8.12], [5.07, 4.57, 8.17], [11.67, 5.73, 8.06], [8.48, 5.08, 8.48], [8.4, 6.53, 10.48], [6.16, 7.87, 10.43], [10.58, 7.88, 10.17], [6.14, 2.55, 10.46], [3.75, 3.73, 10.5], [10.58, 2.58, 10.1], [8.45, 3.76, 10.55], [12.9, 6.45, 10.52]]}, "run_times": ["search for forms and paths on the learned potential PET-MAD (134 atoms): 1,798 s on 16 vCPUs (AMD EPYC).", "r²SCAN relaxations of forms, paths and saddles in the DFT code, 15 runs (134 atoms): 11 to 169 s each on one H100.", "force constants on the learned potential PET-MAD, from which DFT's optimiser starts, 11 runs (134 atoms): 51 to 191 s each on 8 vCPUs (AMD EPYC, Intel Xeon).", "search for forms and paths on the learned potential PET-MAD, 16 runs (80 to 134 atoms): 2 to 354 s each on 8 vCPUs (AMD EPYC, Intel Xeon).", "r²SCAN single point, with a search for lower electronic states, in the DFT code, 12 runs (134 to 432 atoms): 36 to 69 s each on one H100.", "PBEsol stresses of the perfect crystal, for its lattice, in the DFT code (3 atoms): 20 s on 16 vCPUs (AMD EPYC).", "PBEsol single point, with a search for lower electronic states, in the DFT code, 5 runs (134 to 432 atoms): 22 to 35 s each on one H100.", "RPBE stresses of the perfect crystal, for its lattice, in the DFT code (3 atoms): 19 s on 16 vCPUs (AMD EPYC).", "RPBE single point, with a search for lower electronic states, in the DFT code, 5 runs (134 to 432 atoms): 22 to 32 s each on one H100.", "r²SCAN single point, with a search for lower electronic states, in the DFT code (135 atoms): 41 s on one H200.", "PBEsol single point, with a search for lower electronic states, in the DFT code (135 atoms): 19 s on one H200.", "RPBE single point, with a search for lower electronic states, in the DFT code (135 atoms): 23 s on one H200.", "r²SCAN relaxations of forms, paths and saddles in the DFT code, 5 runs (80 atoms): 200 to 410 s each on 8 vCPUs (AMD EPYC, AMD EPYC 9755).", "r²SCAN single point, with a search for lower electronic states, in the DFT code, 8 runs (80 to 81 atoms): 231 to 424 s each on 8 vCPUs (AMD EPYC, AMD EPYC 9755).", "PBEsol single point, with a search for lower electronic states, in the DFT code, 5 runs (80 to 81 atoms): 78 to 242 s each on 8 vCPUs (AMD EPYC, AMD EPYC 9755).", "RPBE single point, with a search for lower electronic states, in the DFT code, 5 runs (80 to 81 atoms): 99 to 191 s each on 8 vCPUs (AMD EPYC, AMD EPYC 9755).", "r²SCAN relaxation (80 atoms): 69 s on 8 vCPUs (AMD EPYC 9755).", "rev-vdW-DF2 stresses of the perfect crystal, for its lattice, in the DFT code (3 atoms): 36 s on 16 vCPUs (Intel Xeon).", "rev-vdW-DF2 single point, with a search for lower electronic states, in the DFT code, 2 runs (80 to 81 atoms): 112 to 171 s each on 8 vCPUs (AMD EPYC, AMD EPYC 9755).", "r²SCAN relaxation (431 atoms): 15 s on one H100.", "rev-vdW-DF2 single point, with a search for lower electronic states, in the DFT code, 2 runs (431 to 432 atoms): 26 to 34 s each on one H100."]}